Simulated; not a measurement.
{"material": "P2₁/m MoTe₂(001) on Pna2₁ MgGeN₂(100)", "family": "metals on semiconductors and insulators", "design": {"substrate": "MgGeN2", "film": "MoTe2 P2_1/m", "fit": 1}, "method": "One abrupt interface between two stoichiometric slabs in vacuum, at 0 K, with the film strained to the substrate. Indices are on the axes of each space group's standard setting. Each crystal was relaxed beforehand in r²SCAN+rVV10 in VASP. The learned potential PET-MAD ranked its faces and endings, and with D3 chose the arrangement, and but for magnetic metals and some other magnets set the film's thinning and inner displacements and each slab's far face, which DFT holds as they are. r²SCAN+rVV10 in our DFT code (PAW, 480 eV, dipole correction) relaxed up to 6 Å on each side of the interface, and the same atoms of each slab alone, for up to three pairs of endings. The values are those of the pair with the highest work of separation less the cost of its two cuts, which is the potential's less what the bare slabs gain in DFT. Band edges are those of the unstrained bulk crystals in HSE06, plus any spin–orbit shift from r²SCAN in VASP, lined up by the atoms' potentials in each slab's middle, and followed to the interface along any field there.", "check_against_measurements": {"summary": "The barriers were compared with published measurements on 249 pairs, whatever face was measured and with a pair's two barriers related by its measured gap, and were 0.45 eV off for electrons and 0.53 for holes (root mean square), with the largest misses on wide gaps. Their differences between two substrates under one metal beat predicting none, though for electrons only narrowly without the gaps of over 5 eV, but those between two metals on one substrate didn't: they were 0.44 eV off against 0.38, though 70% of those measured at 0.2 eV or more had the right sign. The works were compared with those of 62 pairs, mostly from liquid drops on ceramics or glass and then raised by 28% (the median by which the solid metals' calculated surface energies exceed their liquids' measured surface tensions), and were 0.76 J/m² too high on average, most of all on nitrides, SiC and diamond, and their differences were worse than predicting none (1.04 against 0.54 J/m²). The dipole is unchecked. Where two metals' barriers were calculated to differ by 0.65 eV or more, the measured difference was typically a third of that, so a ranking of metals is the calculation's, and may not hold in real contacts. The 25 electron barriers that were calculated at 0.6 eV or less, with 1.5 eV or more for holes, were 0.5 eV too low on average. About a fifth of the library was added after this comparison: most of its magnets, ordered alloys and semimetals, every crystal of over 24 atoms, and those with Pr, Nd or a noble gas. Eleven electron barriers with those metals, seven of them Cr's, were then 0.77 eV off, or 0.43 without Cr on BN, which was 2.2 eV too low. Three more were stopped unfinished.", "properties": {"electron barrier": {"bar": "missed, with an error in a change of substrate of 0.63 eV, against a bar of 0.40 and 1.31 for predicting no change", "least_change_taken_as_resolved": "0.65 eV"}, "hole barrier": {"bar": "missed, with an error in a change of substrate of 0.80 eV, against a bar of 0.40 and 1.71 for predicting no change", "least_change_taken_as_resolved": "0.8 eV"}}, "failed": {"a barrier's change between two metals on one substrate": "an error of 0.44 eV, against a bar of 0.40 and 0.38 for predicting no change", "work of separation": "an error in a change of 1.04 J/m², against a bar of 0.45 and 0.54 for predicting no change"}}, "known_limit": "Against measurements of liquid metals on crystals with a gap, this method's works of separation did worse than predicting no change. They are those of ideal, clean faces, and can be many times the measured ones, above all on diamond, SiC and nitrides.", "warnings": ["Nothing tests how far the two crystals would react in time, or whether this interface could be grown. Other faces, endings or oxygen contents can give very different values."], "caution": "Some of these results are doubtful; see the notes after them.", "substrate": {"formula": "MgGeN2", "space_group": "Pna2_1", "lattice_lengths_A": [5.491, 6.593, 5.162], "face": "(100)", "cells_in_the_ending": 1, "outer_planes_before_relaxing": "MgGeN₂, MgGeN₂ at 1.0 Å, MgGeN₂ at 2.9 Å", "on_the_relaxed_bare_face": "each element's outermost atom lies at a depth of 0.0 Å for N, 0.1 Å for Mg and 0.5 Å for Ge", "hse06_gap_eV": 4.17, "r2scan_rvv10_gap_without_spin_orbit_coupling_eV": 3.33, "spin_orbit_coupling_included": true, "bare_ionisation_energy_eV": 6.41, "bare_electron_affinity_eV": 2.24}, "film": {"formula": "MoTe2", "space_group": "P2_1/m", "lattice_lengths_A": [6.331, 3.497, 14.167], "face": "(001)", "cells_in_the_ending": 1, "outer_planes_before_relaxing": "Te, Te at 0.6 Å, Mo₂ at 2.1 Å", "on_the_relaxed_bare_face": "each element's outermost atom lies at a depth of 0.0 Å for Te and 1.9 Å for Mo", "note": "The lattice lengths are the unstrained crystal's, and the bare levels the strained film's.", "bare_work_function_eV": 4.72}, "fit": "3 cells of MoTe₂(001) on 2 of MgGeN₂(100), with [100] along [010], in 68.1 Å² and 148 atoms; the film is strained by +4.1% and −1.6% in the plane and −1.0% along its normal", "values": {"electron_barrier_eV": 2.37, "hole_barrier_eV": 1.8, "work_of_separation_J_per_m2": 0.48, "shortest_distance_across_A": 3.01, "interface_dipole_eV": 0.11}, "standard_errors": {"interface_dipole_eV": 0.01}, "definitions": {"electron_barrier_eV": "The substrate's conduction edge less the Fermi level.", "hole_barrier_eV": "The Fermi level less the substrate's valence edge.", "work_of_separation_J_per_m2": "The energy to part the interface into two relaxed slabs, with the film still strained.", "shortest_distance_across_A": "The shortest distance between an atom of the substrate and one of the film.", "interface_dipole_eV": "How far joining raises the film's levels against the substrate's, from where a common vacuum level puts them.", "standard_errors": "Rough allowances for tied endings, a field in a slab, charge in r²SCAN's bands or a semimetal's gap on the k-mesh. They aren't statistical, and leave out the method's own error."}, "search": ["the learned potential PET-MAD, with D3's dispersion, relaxed 32 placings of 2 pairs of endings, and has a work of separation of 0.59 J/m² for this one", "MgGeN₂ ends, before relaxing and in one cell of its face, in MgGeN₂, MgGeN₂ at 1.0 Å, MgGeN₂ at 2.9 Å", "MoTe₂ ends, before relaxing and in one cell of its face, in Te, Te at 0.6 Å, Mo₂ at 2.1 Å"], "other_endings": ["in the same DFT with MoTe₂ ending in another arrangement of the same planes, which ranks 0.00 J/m² behind: electron barrier 2.37 eV, hole barrier 1.80 eV, dipole +0.10 eV and work of separation 0.48 J/m², with a bare work function of 4.71 eV for MoTe₂ and Te–Ge nearest across (its joined cell's furthest atom, of Mo, moved 0.43 Å)", "another pair of endings ties with the first, in this ranking or in the potential's alone, so its values could have come first"], "bonding": "shortest distance across 3.01 Å (Te–Ge, the film's atom first); contacts within 1.17 times their covalent radii and 0.7 Å of both atoms' shortest: Te–Ge 1.5 per nm² at 3.01 Å, Te–Mg 2.9 per nm² at 3.08–3.17 Å", "structure": {"cell_A": [[0.0, 6.593, 0.0], [-10.324, 0.0, 0.0], [0.0, 0.0, 44.8]], "symbols": "N Mg Ge N N Ge Mg N N Mg Ge N N Ge Mg N N Mg Ge N N Ge Mg N N Mg Ge N N Ge Mg N N Mg Ge N N Ge Mg N N Mg Ge N N Ge Mg N N Mg Ge N N Ge Mg N N Mg Ge N N Ge Mg N N Mg Ge N N Ge Mg N N Mg Ge N N Ge Mg N N Mg Ge N N Ge Mg N N Mg Ge N N Ge Mg N N Mg Ge N N Ge Mg N N Mg Ge N N Ge Mg N Te Te Mo Mo Te Te Te Te Mo Mo Te Te Te Te Mo Mo Te Te Te Te Mo Mo Te Te Te Te Mo Mo Te Te Te Te Mo Mo Te Te", "substrate_atoms": 112, "positions_from_the_learned_potential_A": [[-4.67, 5.69, 6.97], [-2.68, 5.78, 7.06], [-2.74, 2.52, 7.49], [-4.47, 2.59, 7.26], [-1.87, 4.04, 7.82], [-10.31, 4.23, 7.85], [-0.0, 0.78, 7.91], [-2.08, 0.94, 8.05], [-4.69, 4.23, 9.72], [-2.58, 4.14, 9.85], [-2.63, 0.81, 9.89], [-4.48, 0.7, 9.93], [-1.88, 5.89, 10.6], [-0.02, 5.75, 10.66], [-0.0, 2.48, 10.71], [-2.1, 2.35, 10.8], [-4.67, 5.65, 12.46], [-2.58, 5.78, 12.54], [-2.62, 2.47, 12.6], [-4.48, 2.59, 12.68], [-1.9, 4.0, 13.34], [-0.04, 4.13, 13.41], [-0.0, 0.81, 13.47], [-2.09, 0.95, 13.56], [-4.67, 4.24, 15.2], [-2.58, 4.11, 15.28], [-2.62, 0.83, 15.35], [-4.48, 0.71, 15.42], [-1.9, 5.89, 16.08], [-0.04, 5.76, 16.16], [-0.0, 2.48, 16.22], [-2.09, 2.35, 16.3], [-4.67, 5.65, 17.95], [-2.58, 5.78, 18.03], [-2.62, 2.47, 18.09], [-4.48, 2.59, 18.17], [-1.9, 4.0, 18.83], [-0.04, 4.13, 18.9], [-0.0, 0.81, 18.96], [-2.09, 0.95, 19.05], [-4.69, 4.25, 20.7], [-2.58, 4.11, 20.78], [-2.61, 0.83, 20.83], [-4.46, 0.7, 20.9], [-1.89, 5.89, 21.55], [-0.05, 5.79, 21.62], [-10.32, 2.45, 21.68], [-2.1, 2.35, 21.75], [-4.66, 5.68, 23.44], [-2.59, 5.78, 23.53], [-2.58, 2.4, 23.59], [-4.44, 2.63, 23.66], [-1.8, 3.99, 24.12], [-0.04, 4.08, 24.1], [-0.21, 0.83, 24.53], [-2.24, 0.9, 24.48], [-9.83, 5.69, 6.97], [-7.84, 5.78, 7.06], [-7.9, 2.52, 7.49], [-9.63, 2.59, 7.26], [-7.03, 4.04, 7.82], [-5.15, 4.23, 7.85], [-5.17, 0.78, 7.91], [-7.24, 0.94, 8.05], [-9.85, 4.23, 9.72], [-7.74, 4.14, 9.85], [-7.8, 0.81, 9.89], [-9.64, 0.7, 9.93], [-7.04, 5.89, 10.6], [-5.18, 5.75, 10.66], [-5.16, 2.48, 10.71], [-7.26, 2.35, 10.8], [-9.84, 5.65, 12.46], [-7.74, 5.78, 12.54], [-7.78, 2.47, 12.6], [-9.64, 2.59, 12.68], [-7.06, 4.0, 13.34], [-5.2, 4.13, 13.41], [-5.16, 0.81, 13.47], [-7.25, 0.95, 13.56], [-9.84, 4.24, 15.2], [-7.74, 4.11, 15.28], [-7.78, 0.83, 15.35], [-9.64, 0.71, 15.42], [-7.06, 5.89, 16.08], [-5.2, 5.76, 16.16], [-5.16, 2.48, 16.22], [-7.25, 2.35, 16.3], [-9.84, 5.65, 17.95], [-7.74, 5.78, 18.03], [-7.78, 2.47, 18.09], [-9.64, 2.59, 18.17], [-7.06, 4.0, 18.83], [-5.2, 4.13, 18.9], [-5.16, 0.81, 18.96], [-7.25, 0.95, 19.05], [-9.84, 4.25, 20.7], [-7.74, 4.11, 20.81], [-7.77, 0.84, 20.83], [-9.63, 0.7, 20.89], [-7.06, 5.9, 21.58], [-5.22, 5.79, 21.63], [-5.17, 2.46, 21.68], [-7.27, 2.34, 21.78], [-9.81, 5.7, 23.45], [-7.72, 5.86, 23.6], [-7.71, 2.37, 23.64], [-9.59, 2.5, 23.7], [-7.09, 4.01, 24.16], [-5.32, 4.12, 24.1], [-5.01, 0.86, 24.56], [-7.08, 0.94, 24.54], [-5.8, 0.66, 37.83], [-7.52, 3.94, 37.26], [-7.52, 1.38, 35.89], [-5.8, 5.59, 35.72], [-5.8, 3.03, 34.39], [-7.52, 6.3, 33.78], [-7.54, 3.78, 30.94], [-5.86, 0.47, 30.37], [-5.85, 3.01, 29.01], [-7.58, 5.44, 28.81], [-7.52, 1.39, 27.51], [-5.72, 4.75, 27.0], [-9.24, 0.66, 37.83], [-0.64, 3.94, 37.26], [-0.63, 1.38, 35.89], [-9.24, 5.59, 35.72], [-9.24, 3.03, 34.39], [-0.64, 6.3, 33.78], [-0.63, 3.73, 30.93], [-9.24, 0.49, 30.36], [-9.23, 3.02, 28.99], [-0.63, 5.44, 28.86], [-0.62, 1.38, 27.49], [-9.3, 4.67, 26.88], [-2.35, 0.66, 37.83], [-4.08, 3.94, 37.26], [-4.08, 1.38, 35.89], [-2.36, 5.59, 35.72], [-2.36, 3.03, 34.39], [-4.08, 6.3, 33.78], [-4.09, 3.66, 30.96], [-2.33, 0.5, 30.41], [-2.35, 3.03, 28.99], [-4.03, 5.45, 28.96], [-4.09, 1.37, 27.53], [-2.4, 4.78, 26.98]], "relaxed_positions_A": [[-4.67, 5.69, 6.97], [-2.68, 5.78, 7.06], [-2.74, 2.52, 7.49], [-4.47, 2.59, 7.26], [-1.87, 4.04, 7.82], [-10.31, 4.23, 7.85], [-0.0, 0.78, 7.91], [-2.08, 0.94, 8.05], [-4.69, 4.23, 9.72], [-2.58, 4.14, 9.85], [-2.63, 0.81, 9.89], [-4.48, 0.7, 9.93], [-1.88, 5.89, 10.6], [-0.02, 5.75, 10.66], [-0.0, 2.48, 10.71], [-2.1, 2.35, 10.8], [-4.67, 5.65, 12.46], [-2.58, 5.78, 12.54], [-2.62, 2.47, 12.6], [-4.48, 2.59, 12.68], [-1.9, 4.0, 13.34], [-0.04, 4.13, 13.41], [-0.0, 0.81, 13.47], [-2.09, 0.95, 13.56], [-4.67, 4.24, 15.2], [-2.58, 4.11, 15.28], [-2.62, 0.83, 15.35], [-4.48, 0.71, 15.42], [-1.9, 5.89, 16.08], [-0.04, 5.76, 16.16], [-0.0, 2.48, 16.22], [-2.09, 2.35, 16.3], [-4.67, 5.65, 17.95], [-2.58, 5.78, 18.03], [-2.62, 2.47, 18.09], [-4.48, 2.59, 18.17], [-1.9, 4.0, 18.83], [-0.04, 4.13, 18.9], [-0.0, 0.81, 18.96], [-2.09, 0.95, 19.05], [-4.68, 4.25, 20.7], [-2.58, 4.11, 20.78], [-2.61, 0.83, 20.83], [-4.47, 0.7, 20.91], [-1.89, 5.89, 21.55], [-0.05, 5.78, 21.62], [-10.32, 2.45, 21.69], [-2.1, 2.35, 21.76], [-4.65, 5.66, 23.44], [-2.58, 5.78, 23.54], [-2.57, 2.39, 23.6], [-4.44, 2.61, 23.67], [-1.8, 3.99, 24.12], [-0.04, 4.08, 24.11], [-0.18, 0.82, 24.52], [-2.2, 0.89, 24.49], [-9.83, 5.69, 6.97], [-7.84, 5.78, 7.06], [-7.9, 2.52, 7.49], [-9.63, 2.59, 7.26], [-7.03, 4.04, 7.82], [-5.15, 4.23, 7.85], [-5.17, 0.78, 7.91], [-7.24, 0.94, 8.05], [-9.85, 4.23, 9.72], [-7.74, 4.14, 9.85], [-7.8, 0.81, 9.89], [-9.64, 0.7, 9.93], [-7.04, 5.89, 10.6], [-5.18, 5.75, 10.66], [-5.16, 2.48, 10.71], [-7.26, 2.35, 10.8], [-9.84, 5.65, 12.46], [-7.74, 5.78, 12.54], [-7.78, 2.47, 12.6], [-9.64, 2.59, 12.68], [-7.06, 4.0, 13.34], [-5.2, 4.13, 13.41], [-5.16, 0.81, 13.47], [-7.25, 0.95, 13.56], [-9.84, 4.24, 15.2], [-7.74, 4.11, 15.28], [-7.78, 0.83, 15.35], [-9.64, 0.71, 15.42], [-7.06, 5.89, 16.08], [-5.2, 5.76, 16.16], [-5.16, 2.48, 16.22], [-7.25, 2.35, 16.3], [-9.84, 5.65, 17.95], [-7.74, 5.78, 18.03], [-7.78, 2.47, 18.09], [-9.64, 2.59, 18.17], [-7.06, 4.0, 18.83], [-5.2, 4.13, 18.9], [-5.16, 0.81, 18.96], [-7.25, 0.95, 19.05], [-9.83, 4.24, 20.71], [-7.74, 4.11, 20.8], [-7.77, 0.83, 20.84], [-9.63, 0.7, 20.9], [-7.06, 5.89, 21.58], [-5.22, 5.79, 21.63], [-5.17, 2.46, 21.68], [-7.26, 2.34, 21.79], [-9.8, 5.69, 23.45], [-7.72, 5.85, 23.6], [-7.7, 2.36, 23.64], [-9.59, 2.5, 23.7], [-7.08, 4.01, 24.18], [-5.32, 4.11, 24.1], [-5.03, 0.84, 24.55], [-7.09, 0.92, 24.55], [-5.81, 0.74, 37.95], [-7.53, 4.02, 37.38], [-7.53, 1.46, 36.01], [-5.82, 5.67, 35.84], [-5.81, 3.11, 34.51], [-7.53, 6.38, 33.9], [-7.54, 3.77, 30.96], [-5.86, 0.5, 30.39], [-5.83, 3.02, 29.03], [-7.55, 5.45, 28.84], [-7.54, 1.41, 27.5], [-5.73, 4.78, 27.0], [-9.25, 0.74, 37.95], [-0.65, 4.02, 37.38], [-0.65, 1.46, 36.01], [-9.26, 5.67, 35.84], [-9.26, 3.11, 34.51], [-0.65, 6.38, 33.9], [-0.65, 3.73, 30.97], [-9.24, 0.5, 30.36], [-9.25, 3.04, 29.02], [-0.65, 5.45, 28.88], [-0.64, 1.39, 27.51], [-9.29, 4.71, 26.91], [-2.37, 0.74, 37.95], [-4.09, 4.02, 37.38], [-4.09, 1.46, 36.01], [-2.37, 5.67, 35.84], [-2.37, 3.11, 34.51], [-4.09, 6.38, 33.9], [-4.1, 3.67, 31.0], [-2.35, 0.5, 30.44], [-2.38, 3.02, 29.03], [-4.07, 5.47, 28.99], [-4.1, 1.37, 27.53], [-2.43, 4.78, 27.0]], "largest_force_eV_per_A": 0.043}, "notes_on_the_results": {"warnings": ["MoTe₂ has few states at its Fermi level, which its faces, strain or doping can therefore move, and it's calculated without spin–orbit coupling."]}, "run_times": ["structure search with the learned potential PET-MAD and D3 (148 atoms): 315 s on 16 vCPUs (AMD EPYC).", "r²SCAN+rVV10 potentials and edges of a bulk crystal in our DFT code (16 atoms): 9 s on 16 vCPUs (AMD EPYC).", "HSE06 band edges of a bulk crystal in our DFT code (16 atoms): 14 s on 16 vCPUs (AMD EPYC).", "r²SCAN+rVV10 relaxation of a slab in our DFT code, 5 runs (36 to 148 atoms): 54 to 479 s each on 16 vCPUs (AMD EPYC, Intel Xeon).", "r²SCAN+rVV10 single point of a slab in our DFT code, 3 runs (112 to 148 atoms): 172 to 704 s each on 60 vCPUs (AMD EPYC).", "r²SCAN+rVV10 single point of a slab in our DFT code, 2 runs (36 atoms): 105 to 125 s each on 16 vCPUs (AMD EPYC, Intel Xeon)."]}